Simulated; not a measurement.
{"subject": "a clean grain boundary", "material": "NiAl (CsCl type)", "boundary": "Σ29 (423)[11-2] symmetric tilt boundary", "method": "Plane-wave PAW DFT in our DFT code, at 0 K, without vibrations or spin–orbit coupling. The cell is a periodic bicrystal of 92 atoms, with two equivalent boundaries about 13 Å apart. r²SCAN relaxed its atoms (to 0.01 eV/Å, from a shaken start in place of the program's test for saddles) and its third vector, with the other two held at r²SCAN's bulk lattice. The boundary's energy is the bicrystal's excess over the perfect crystal, on the same k-points in the plane. The work of separation is the energy to part one boundary into two faces in the same repeat, so it has no plastic work and no larger reconstruction. The faces are as the cut leaves them, and may keep part of the boundary. r²SCAN relaxed the faces on a coarser mesh, and their energy is on the bicrystal's. The values in PBEsol and RPBE are single points on r²SCAN's structures, scaled evenly to each method's own bulk volume. The bicrystal's mesh has 72 k-points, a Gaussian smearing of 0.15 eV is extrapolated to none, and the smooth cutoff's middle is 480 eV in r²SCAN, 450 eV in PBEsol and 450 eV in RPBE. The search for lower electronic states was on for these energies.", "search": "Potentials only proposed the structures. 312 trials, many with annealing, varied the grains' slide and the boundary's number of atoms, in repeats of up to 2 coincidence cells, at the crystal's own composition. Most ran on the learned potential NEP89, and the learned potential PET-MAD ranked the best. The first two searches, which were independent, ended on the same energy. r²SCAN relaxed 4 candidates, and this is the lowest that ended soundly, or the simplest within 0.003 J/m² plus 0.7% of it. The cut is the weakest that the potential found among 88 flat and wavy ones.", "lab_check": "Our energies of conducting compounds' boundaries have no lab check, as we found no usable measurement.", "our_tests": "These are of samples from all our crystals. Of 62 boundaries searched again, about three times as long and from other seeds, 4 fell by 3 to 5% in energy and no other by over 1%. In 30, grains 1.7 times as thick changed the energy by 1.3% on average (at most 6.5%), and the excess volume by 0.03 Å (10% of its mean). Relaxing 13 again, with no symmetry and the program's own tolerances and test for saddles, left 12 within 0.5%, while one grain of the other transformed. On six, VASP's r²SCAN was within 3% of our DFT code's in the work of separation, and in the energy within 4%, or 0.003 J/m² for a twin of 0.02.", "doubts": ["Its work of separation is an upper bound, as a larger repeat or a further search may find a weaker cut."], "geometry": {"relation": "The upper grain is the lower one turned by 180° about the boundary's normal.", "disorientation_deg": 46.4, "lower_grain's_directions": {"x": "[11-2]", "y": "[-7 11 2]"}, "r²SCAN_lattice_constants_A": [2.864, 2.864, 2.864], "in_series": ["symmetric tilt about [11-2], at 149.6° (the tilt angle, which is 0° on (1-10))"]}, "boundary_energy_J_m2": {"r²SCAN": 1.244, "PBEsol": 1.16, "RPBE": 1.02}, "work_of_separation_J_m2": {"r²SCAN": 3.08, "PBEsol": 3.23, "RPBE": 2.5}, "agreement": "The methods agree on the sign of the boundary's energy, and span 18% of r²SCAN's value. The methods agree on the sign of the work of separation, and span 24% of r²SCAN's value.", "r²SCAN_form": {"about": "A bond joins unlike atoms within 3.1 Å, so any between like atoms go uncounted. An atom is disturbed if its nearest shells, of twelve or more atoms, lie, as a root mean square, over a tenth of the shortest bond from their places in either grain. A hole's radius is the distance from its middle to the nearest nucleus. Counts are for one boundary.", "excess_volume_A3_per_A2": 0.31, "repeat_in_coincidence_cells": 1, "repeat's_area_A2": 44.2, "the_boundary's_plane_is": "no mirror or glide plane", "disturbed_atoms_per_nm2": 40.8, "net_bonds_missing_per_nm2": 15.8, "bonds_cut_in_separation_per_nm2": 24.9, "shortest_distances_A": {"bicrystal": {"Al–Al": 2.61, "Al–Ni": 2.26, "Ni–Ni": 2.39}, "bulk": {"Al–Al": 2.86, "Al–Ni": 2.48, "Ni–Ni": 2.86}}, "roomiest_hole's_radius_A": {"bicrystal": 1.96, "bulk": 1.6}}, "r²SCAN_sites": {"about": "The 12 most disturbed of the boundary's unlike sites, and then the bulk's.", "columns": ["element", "height_over_the_boundary_A", "in_each_repeat", "bonds", "shortest_bond_A", "mean_bond_A", "voronoi_volume_A3", "bader_charge_e"], "rows": [["Al", -0.1, 1, 6, 2.26, 2.42, 12.0, 1.68], ["Ni", -0.16, 1, 7, 2.39, 2.46, 12.1, -1.95], ["Al", -0.19, 1, 8, 2.49, 2.55, 13.0, 1.74], ["Al", -0.44, 1, 8, 2.47, 2.62, 14.5, 1.64], ["Ni", -0.43, 1, 8, 2.5, 2.59, 13.5, -1.63], ["Ni", 1.01, 1, 7, 2.36, 2.49, 11.7, -1.8], ["Ni", -1.37, 1, 7, 2.33, 2.46, 11.5, -2.02], ["Ni", 1.07, 1, 7, 2.43, 2.54, 12.9, -1.47], ["Al", 1.1, 1, 7, 2.44, 2.5, 12.2, 1.76], ["Al", -1.53, 1, 7, 2.41, 2.46, 11.8, 1.84], ["Ni", -1.58, 1, 7, 2.45, 2.5, 12.2, -1.64], ["Al", 1.53, 1, 6, 2.41, 2.48, 13.2, 1.74], ["Ni", "bulk", null, 8, 2.48, 2.48, 11.7, -1.94], ["Al", "bulk", null, 8, 2.48, 2.48, 11.7, 1.94]]}, "r²SCAN_other_forms": [{"repeat_in_coincidence_cells": 1, "boundary_energy_J_m2": 1.317, "excess_volume_A3_per_A2": 0.36}, {"repeat_in_coincidence_cells": 2, "boundary_energy_J_m2": 1.331, "excess_volume_A3_per_A2": 0.32}], "r²SCAN_structure": {"about": "The relaxed bicrystal, in Cartesian Å. One boundary lies at z = 12.54, and the other at about 0.", "cell": [[7.015, 0.0, 0.0], [1.169, 6.296, 0.0], [0.0, 0.0, 25.088]], "atoms": ["Ni 7.58 3.66 1.01", "Ni 4.04 1.78 1.07", "Al 6.36 5.89 1.10", "Al 2.91 3.87 1.53", "Ni 1.57 6.06 2.09", "Al 6.33 1.96 2.16", "Ni 5.18 4.12 2.33", "Al 2.81 0.04 2.39", "Ni 1.67 2.15 2.87", "Al 7.48 4.31 3.27", "Ni 5.12 0.22 3.46", "Al 3.99 2.39 3.62", "Ni 2.87 4.60 3.90", "Al 0.48 0.47 4.31", "Ni 6.29 2.61 4.57", "Al 5.15 4.78 4.76", "Ni 2.85 0.67 4.92", "Al 1.67 2.82 5.26", "Ni 7.48 4.98 5.61", "Al 5.14 0.86 5.86", "Ni 3.99 3.05 6.07", "Al 2.84 5.22 6.32", "Ni 0.48 1.10 6.63", "Al 6.32 3.25 6.94", "Ni 5.15 5.40 7.19", "Al 2.83 1.30 7.40", "Ni 1.69 3.47 7.64", "Al 7.49 5.63 7.95", "Ni 5.12 1.50 8.28", "Al 4.01 3.68 8.51", "Ni 2.86 5.84 8.68", "Al 0.48 1.72 8.96", "Ni 6.31 3.92 9.37", "Al 5.15 6.07 9.61", "Ni 2.85 1.99 9.86", "Al 1.69 4.15 10.04", "Ni 7.47 6.22 10.28", "Al 5.12 2.18 10.67", "Ni 4.01 4.37 10.96", "Al 1.65 0.24 11.01", "Ni 0.52 2.45 11.18", "Al 6.28 4.41 12.11", "Ni 3.89 0.36 12.12", "Al 2.83 2.67 12.36", "Ni 1.68 4.87 12.38", "Al 6.36 0.70 12.44", "Ni 0.60 2.63 13.55", "Ni 4.14 4.52 13.61", "Al 1.82 0.41 13.64", "Al 5.28 2.42 14.08", "Ni 6.62 0.23 14.64", "Al 1.86 4.34 14.71", "Ni 3.00 2.17 14.87", "Al 5.37 6.26 14.93", "Ni 6.51 4.15 15.41", "Al 0.70 1.98 15.82", "Ni 3.07 6.07 16.00", "Al 4.19 3.90 16.17", "Ni 5.31 1.70 16.45", "Al 7.71 5.83 16.85", "Ni 1.90 3.69 17.11", "Al 3.03 1.51 17.30", "Ni 5.34 5.62 17.47", "Al 6.51 3.47 17.80", "Ni 0.71 1.31 18.15", "Al 3.05 5.44 18.40", "Ni 4.19 3.25 18.61", "Al 5.35 1.07 18.86", "Ni 7.70 5.20 19.17", "Al 1.87 3.04 19.49", "Ni 3.03 0.89 19.74", "Al 5.35 4.99 19.95", "Ni 6.50 2.83 20.18", "Al 0.69 0.67 20.49", "Ni 3.06 4.80 20.83", "Al 4.18 2.61 21.06", "Ni 5.33 0.46 21.23", "Al 7.70 4.57 21.50", "Ni 1.87 2.37 21.92", "Al 3.03 0.23 22.16", "Ni 5.33 4.31 22.40", "Al 6.49 2.15 22.58", "Ni 0.72 0.07 22.83", "Al 3.06 4.12 23.22", "Ni 4.17 1.93 23.51", "Al 6.53 6.06 23.56", "Ni 7.66 3.85 23.72", "Al 1.91 1.89 24.65", "Ni 4.30 5.93 24.66", "Al 5.36 3.63 24.90", "Ni 6.51 1.43 24.92", "Al 1.82 5.60 24.99"]}, "run_times": ["search for the boundary's low forms, on the learned potential NEP89 (in LAMMPS) and the learned potential PET-MAD, 2 runs: 392 to 419 s each on 16 vCPUs (AMD EPYC, Intel Xeon).", "r²SCAN relaxation of the bulk, in our DFT code (2 atoms): 13 s on 16 vCPUs (AMD EPYC).", "r²SCAN relaxation of one form of the boundary, with single points of it and of the perfect crystal, in our DFT code, 3 runs (92 atoms): 316 to 395 s each on 16 vCPUs (AMD EPYC, Intel Xeon).", "r²SCAN relaxation of one form of the boundary, with single points of it and of the perfect crystal, in our DFT code (180 atoms): 360 s on 32 vCPUs (AMD EPYC).", "r²SCAN single points of the bicrystal and the perfect crystal, in our DFT code, 2 runs (92 atoms): 859 to 938 s each on 16 vCPUs (AMD EPYC).", "search for the weakest cut, on the learned potential PET-MAD (92 atoms): 72 s on 16 vCPUs (AMD EPYC).", "r²SCAN relaxation and single point of the cleaved cell, in our DFT code (92 atoms): 436 s on 32 vCPUs (AMD EPYC).", "PBEsol relaxation of the bulk, in our DFT code (2 atoms): 12 s on 16 vCPUs (AMD EPYC).", "PBEsol single points of the bicrystal and the perfect crystal, in our DFT code (92 atoms): 290 s on 16 vCPUs (AMD EPYC).", "PBEsol single point of the cleaved cell, in our DFT code (92 atoms): 176 s on 32 vCPUs (AMD EPYC).", "RPBE relaxation of the bulk, in our DFT code (2 atoms): 17 s on 16 vCPUs (AMD EPYC).", "RPBE single points of the bicrystal and the perfect crystal, in our DFT code (92 atoms): 323 s on 16 vCPUs (AMD EPYC).", "RPBE single point of the cleaved cell, in our DFT code (92 atoms): 244 s on 32 vCPUs (AMD EPYC).", "r²SCAN single points of the bicrystal and the perfect crystal, in our DFT code (180 atoms): 1,094 s on 32 vCPUs (AMD EPYC)."]}